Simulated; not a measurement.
{"film": "amorphous Ga₂O₃", "defect": "an added N₂ molecule", "series": "N₂ molecules in amorphous Ga₂O₃, from site to site", "method": "Plane-wave PAW DFT in our DFT code, at the one k-point (¼, ¼, ¼) and at the film's own fixed lattice. r²SCAN found the structures, with the middle of a smooth cutoff at 330 eV in the searches and then at 540 eV. HSE06, DD-PBE0 and HISS are single points at those structures, at 510 eV. DD-PBE0 has 1/ε∞ = 0.307 of exact exchange, by the film's calculated ε∞, and HISS is a double range-separated hybrid. An even number of electrons was relaxed without spin, and then tested for a lower magnetic state in r²SCAN, but not in the hybrids. \"HSE06, relaxed\" is no single point, but has each structure converged again in HSE06. At each charge DFT relaxed starting structures about the site. Where a first round of those gave a form of the wanted sort, with an even number of electrons, a learned potential proposed more. The lowest form of that sort was taken, which needn't be the lowest in the cell. Where hops were searched, it then settled, step by step, into any lower minimum that it reaches with its charge kept, either over less than 0.2 eV or, if that minimum is no hop away, by a way no higher than its lowest hop. The film wasn't annealed about it. Only whole, neutral N₂ was searched. The first starts lay within about 3.5 Å of the chosen O, and were followed wherever they relaxed to. No dispersion correction was added, which would lower a molecule's energy in the film. Its turning and rattling are treated as harmonic vibrations, which is crude in a wide void. A hop moves the defect by over 1.5 Å, or changes which anions are bonded to each other. It keeps its charge all the way, and in r²SCAN has a barrier back of at least 0.15 eV. Ways on which the charge leaves for a band weren't aimed at, and don't count. A hop may only cross the void that it's in, and leaving that can take several times as much, so the lowest doesn't show how mobile it is. It starts beside its cell's widest void, so the barriers to leaving that are probably higher than those between narrower places. A hop's barrier is r²SCAN's highest saddle over the start, with no zero-point energy or correction for images. Where it has several, those within 0.1 eV of that one were tested too, and some lower ones, as where its prefactor is large. Its rate adds the waiting time over any of them that lengthens the wait by a quarter or more in some method. An untested one may still be the slowest. A rate is along that one way, and counts no time in any minimum but the start. A hop's end may fall further. A single hop may be undone, so these aren't the activation energies of diffusion. Climbing-image nudged elastic bands (NEBs) ran towards the likeliest neighbouring minima. A saddle was sought at each hump, and any that converged was relaxed down both sides, until saddles, or NEBs with no hump, joined the two ends, or a few rounds had run. The lowest hops found are given, with each sort of end in turn. Rates are from harmonic transition-state theory with quantum modes and no thermal expansion, times Skodje and Truhlar's tunnelling factor for a parabolic barrier. A prefactor is one saddle's rate divided by exp(−barrier/kT), so it includes the zero-point energy, which the barrier leaves out. Every method's rate has r²SCAN's prefactor, in which any other mode within 15 cm⁻¹ of zero counts as 15. The modes are the whole cell's, at the lower cutoff. Structures and charges are r²SCAN's. A way that was still unjoined after a few rounds of NEBs was dropped, unless those put it under every joined hop, in which case more were run. In, Ga and Zn count as bonded to O, F or N within 2.65, 2.35 and 2.5 Å, and to Cl within 0.35 more. Two anions are bonded within 2.1 Å, or 2.3 with Cl. A metal's count of O leaves out an added O₂. Its bond to O is broken or made if it passes that length by 0.15 Å on both sides.", "film's_making": "The film is modelled by 8 cubic, periodic and stoichiometric cells of 180 atoms, with no surface and no hydrogen of their own. A learned potential cooled each from a melt, at 10 K/ps from 1,900 to 700 K, at no pressure. r²SCAN relaxed the cells to zero pressure, though a cube keeps a shear stress of about 1 GPa, and aged them: it put a vacancy (neutral, and +2) or a proton at each O, or a hydride beside each metal atom, relaxed, undid that and relaxed again, and kept any form that was over 0.04 eV lower with no O–O or metal–metal bond. A wider search can still find lower ones. A sputtered or ALD film isn't made so, and its structure may differ.", "known_errors": "At 14 sites of seven such defects in two compositions, r²SCAN's search was repeated with about twice the starts and paths. Two, of F and Cl in an O's place, found lower starts and hadn't ended. Of the others' 14 lowest barriers, eight stayed within 0.05 eV, and six fell, by 3 to 23%, so a lower hop is often missed. Converged again in cells four times as large, in r²SCAN at the lower cutoff, 13 barriers moved by 0.06 eV (root mean square; 4% of their mean), and one of them by about 20%. Another, which moves 26 atoms, didn't converge there. At the same structures, 94 r²SCAN barriers, none of them O₂'s, differed in VASP by 0.05 eV (root mean square; 4% of their mean), and the oxide ion's by 9%. Against the RPA at the same structures, 131 barriers of F, Cl, N₂ and the oxide ion differed by 8% in r²SCAN, 4% in HSE06, 5% in DD-PBE0 and 14% in HISS (root mean squares, over their mean of 1.3 eV). These defects' prefactors weren't tested, and nor was the harmonic approximation.", "lab_check": "We know of no measured barrier or rate that is surely this defect's, so these values are unchecked.", "cell": {"atoms": "Ga72 O108", "side_Å": 12.96, "film's_density_g/cm³": 5.26}, "site": "cell 8, site 104, an O that was chosen beside its cell's widest void", "charges": [{"charge": "0", "start": {"it_is": "an N₂ molecule", "bonds": ["N–N at 1.093 Å"], "its_anions": [{"atom": "N", "its_metals_(and_how_many_O_each_has)": "none", "Bader_charge_e": -0.13}, {"atom": "N", "its_metals_(and_how_many_O_each_has)": "none", "Bader_charge_e": 0.06}]}, "search": "12 relaxations at neighbouring places, 18 NEBs and 9 saddles, some of which may be the same", "hops": [{"hop": "N₂ moves to another place", "its_move_Å": 2.18, "saddles_on_the_way": 4, "film's_change": {"furthest_move": "O by 2.99 Å", "move_over_0.5_Å": "6 O, 2 N and 4 Ga", "bonds_broken": "5 Ga–O", "bonds_made": "6 Ga–O"}, "saddle": {"its_unstable_mode_moves_most": "Ga", "bonds": ["N–N at 1.096 Å"], "its_anions": [{"atom": "N", "its_metals_(and_how_many_O_each_has)": "none", "Bader_charge_e": 0.07}, {"atom": "N", "its_metals_(and_how_many_O_each_has)": "none", "Bader_charge_e": -0.14}], "moving_O's_metals": "Ga at 1.80 Å (4 O), Ga at 1.90 Å (4 O)", "atoms_within_3.5_Å_of_the_moving_O_xyz": "O 0.00 0.00 0.00; Ga 0.76 -1.24 -1.05; Ga -1.36 -1.19 0.58; O -0.70 -2.40 -0.76; O -1.21 -0.69 2.32; O 0.73 -0.17 -2.61; O 1.72 -1.33 1.72; O -1.59 1.83 -1.49; O -3.04 -0.65 -0.12; Ga -0.23 3.04 -0.64; Ga -0.40 1.30 -2.83; O -0.62 2.92 1.12; Ga -2.80 0.42 -1.57; Ga 2.60 0.25 1.97; Ga 0.46 -1.01 3.18; N 3.43 -0.47 -0.45", "imaginary_wavenumber_cm⁻¹": 63}, "end": {"it_is": "an N₂ molecule", "bonds": ["N–N at 1.093 Å"], "its_anions": [{"atom": "N", "its_metals_(and_how_many_O_each_has)": "none", "Bader_charge_e": -0.03}, {"atom": "N", "its_metals_(and_how_many_O_each_has)": "none", "Bader_charge_e": -0.02}]}, "end_over_the_start_eV": {"r²SCAN": 1.46, "HSE06": 1.53, "DD-PBE0": 1.54, "HISS": 1.63, "HSE06, relaxed": 1.52}, "barrier_eV": {"r²SCAN": 2.24, "HSE06": 2.18, "DD-PBE0": 2.16, "HISS": 2.14, "HSE06, relaxed": 2.18}, "barrier's_range_across_methods": {"eV": 0.1, "percent_of_their_mean": 5}, "zero-point_change_eV": 0.06, "rates": {"100 °C": {"prefactor_THz": 0.3, "log10_of_the_rate_per_second": {"r²SCAN": -18.8, "HSE06": -18.0, "DD-PBE0": -17.7, "HISS": -17.4, "HSE06, relaxed": -18.0}, "range_in_decades": 1.4}, "250 °C": {"prefactor_THz": 0.42, "log10_of_the_rate_per_second": {"r²SCAN": -9.9, "HSE06": -9.4, "DD-PBE0": -9.2, "HISS": -9.0, "HSE06, relaxed": -9.4}, "range_in_decades": 1.0}, "400 °C": {"prefactor_THz": 0.49, "log10_of_the_rate_per_second": {"r²SCAN": -5.1, "HSE06": -4.7, "DD-PBE0": -4.5, "HISS": -4.3, "HSE06, relaxed": -4.7}, "range_in_decades": 0.8}}}], "barriers_of_the_other_hops_that_were_found,_in_r²SCAN_at_the_lower_cutoff_eV": [3.15, 4.23]}], "note_on_the_runs": "A run of rough relaxations has up to four, with the time of all and the steps of the longest.", "run_times": ["rough r²SCAN relaxations of a search, in our DFT code, 3 runs (182 atoms): 649 to 2,672 s each on 4 vCPUs (AMD EPYC, Intel Xeon).", "rough r²SCAN bands, with their saddles and descents, in our DFT code, 18 runs (182 atoms): 272 to 4,306 s each on 4 vCPUs (AMD EPYC, AMD EPYC 9755, Intel Xeon).", "r²SCAN saddle search and single point, in our DFT code (182 atoms): 946 s on 8 vCPUs (Intel Xeon).", "single points in HSE06, DD-PBE0, HISS, with the search for lower states, in our DFT code, 2 runs (182 atoms): 42 to 49 s each on one H100.", "HSE06 saddle search and single point, in our DFT code (182 atoms): 34 s on one H100.", "r²SCAN relaxation and single point, in our DFT code (182 atoms): 763 s on 8 vCPUs (Intel Xeon).", "HSE06 relaxation and single point, in our DFT code (182 atoms): 27 s on one H100.", "the whole cell's rough r²SCAN force constants, by finite differences, in our DFT code, 3 runs (182 atoms): 281 to 317 s each on one H100.", "single points in r²SCAN, HSE06, DD-PBE0, HISS, with the search for lower states, in our DFT code, 2 runs (182 atoms): 46 to 55 s each on one H100."]}